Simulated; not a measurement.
{"material": "I-42d ZnGeP₂(110) on F-43m ZnS(110)", "family": "junctions of semiconductors and insulators", "design": {"substrate": "ZnS", "film": "ZnGeP2", "fit": 1}, "method": "One abrupt interface between two stoichiometric slabs in vacuum, at 0 K, with the film strained to the substrate. Indices are on the axes of each space group's standard setting. Each crystal was relaxed beforehand in r²SCAN+rVV10 in VASP. The learned potential PET-MAD ranked its faces and endings, and with D3 chose the arrangement, and but for magnetic metals and some other magnets set the film's thinning and inner displacements and each slab's far face, which DFT holds as they are. r²SCAN+rVV10 in our DFT code (PAW, 480 eV, dipole correction) relaxed up to 6 Å on each side of the interface, and the same atoms of each slab alone, for up to three pairs of endings. The values are those of the pair with the highest work of separation less the cost of its two cuts, which is the potential's less what the bare slabs gain in DFT. Band edges are those of the unstrained bulk crystals in HSE06, plus any spin–orbit shift from r²SCAN in VASP, lined up by the atoms' potentials in each slab's middle, and followed to the interface along any field there.", "check_against_measurements": {"summary": "The valence offsets were compared with published measurements on 103 pairs, whatever face was measured, and the conduction offsets on 40, many of them derived from measured gaps. They were 0.91 and 0.93 eV off (root mean square). Half of the valence offsets were within 0.38 eV, but 19 missed by over 1 eV, and the worst by 3.9 eV. Sorted afterwards, those with a face that is said to be made neutral by a partly filled plane, or with a warning of a field, did no better than predicting no change, and those with a gap of over 6 eV were about 1.2 eV off. The work and the dipole are unchecked. About a fifth of the library was added after this comparison: most of its magnets, ordered alloys and semimetals, every crystal of over 24 atoms, and those with Pr, Nd or a noble gas.", "properties": {"valence offset": {"bar": "missed, with a mean error in a change of 0.92 eV, against a bar of 0.35 and 1.76 for predicting no change", "least_change_taken_as_resolved": "0.95 eV"}, "conduction offset": {"bar": "missed, with a mean error in a change of 0.70 eV, against a bar of 0.35 and 1.42 for predicting no change", "least_change_taken_as_resolved": "0.95 eV"}}}, "known_limit": "Our DFT code often warns that a k-mesh, which is shifted off Γ, lacks the crystal's symmetry. For 107 bulk crystals with that warning, the HSE06 gaps were within 0.1 eV of VASP's. Its effect on the slabs is untested.", "warnings": ["Nothing tests how far the two crystals would react in time, or whether this interface could be grown. Other faces, endings or oxygen contents can give very different values."], "substrate": {"formula": "ZnS", "space_group": "F-43m", "lattice_lengths_A": [5.37, 5.37, 5.37], "face": "(110)", "cells_in_the_ending": 1, "outer_planes_before_relaxing": "ZnS, ZnS at 1.9 Å", "on_the_relaxed_bare_face": "each element's outermost atom lies at a depth of 0.0 Å for S and 0.6 Å for Zn", "hse06_gap_eV": 3.4, "r2scan_rvv10_gap_without_spin_orbit_coupling_eV": 2.7, "spin_orbit_coupling_included": true, "bare_ionisation_energy_eV": 6.8, "bare_electron_affinity_eV": 3.39}, "film": {"formula": "ZnGeP2", "space_group": "I-42d", "lattice_lengths_A": [5.432, 5.432, 10.681], "face": "(110)", "cells_in_the_ending": 1, "outer_planes_before_relaxing": "ZnGeP₂, ZnGeP₂ at 1.9 Å", "on_the_relaxed_bare_face": "each element's outermost atom lies at a depth of 0.0 Å for P, 0.7 Å for Zn and 0.8 Å for Ge", "note": "The lattice lengths are the unstrained crystal's, and the bare levels the strained film's.", "hse06_gap_eV": 1.87, "r2scan_rvv10_gap_without_spin_orbit_coupling_eV": 1.39, "spin_orbit_coupling_included": true, "bare_ionisation_energy_eV": 5.69, "bare_electron_affinity_eV": 3.82}, "fit": "1 cell of ZnGeP₂(110) on 2 of ZnS(110), with [1-1-1] along [1-1-2], in 40.8 Å² and 88 atoms; the film is strained by +0.6% and −1.1% in the plane and +0.1% along its normal", "values": {"valence_offset_eV": 1.26, "conduction_offset_eV": -0.27, "work_of_separation_J_per_m2": 1.55, "shortest_distance_across_A": 2.29, "interface_dipole_eV": 0.16, "alignment": "straddling (type I), with the lower conduction edge in ZnGeP₂ and the higher valence edge in ZnGeP₂"}, "standard_errors": {}, "definitions": {"valence_offset_eV": "The film's valence edge less the substrate's.", "conduction_offset_eV": "The film's conduction edge less the substrate's.", "work_of_separation_J_per_m2": "The energy to part the interface into two relaxed slabs, with the film still strained.", "shortest_distance_across_A": "The shortest distance between an atom of the substrate and one of the film.", "interface_dipole_eV": "How far joining raises the film's levels against the substrate's, from where a common vacuum level puts them."}, "search": ["the learned potential PET-MAD, with D3's dispersion, relaxed 32 placings, and has a work of separation of 1.56 J/m² for this one", "ZnS ends, before relaxing and in one cell of its face, in ZnS, ZnS at 1.9 Å", "ZnGeP₂ ends, before relaxing and in one cell of its face, in ZnGeP₂, ZnGeP₂ at 1.9 Å"], "other_endings": [], "bonding": "shortest distance across 2.29 Å (P–Zn, the film's atom first); contacts within 1.17 times their covalent radii and 0.7 Å of both atoms' shortest: P–Zn 4.9 per nm² at 2.29–2.34 Å, Ge–S 2.5 per nm² at 2.33 Å, Zn–S 2.5 per nm² at 2.35 Å", "structure": {"cell_A": [[3.798, 5.37, 0.0], [-3.798, 5.37, 0.0], [0.0, 0.0, 53.76]], "symbols": "Zn S Zn S Zn S Zn S Zn S Zn S Zn S Zn S Zn S Zn S Zn S Zn S Zn S Zn S Zn S Zn S Zn S Zn S Zn S Zn S P Zn Ge P P Zn Ge P P Zn Ge P P Zn Ge P P Zn Ge P P Zn Ge P P Zn Ge P P Zn Ge P P Zn Ge P P Zn Ge P P Zn Ge P P Zn Ge P", "substrate_atoms": 40, "positions_from_the_learned_potential_A": [[1.9, 3.07, 7.15], [-0.0, 9.49, 6.58], [0.0, 10.74, 8.52], [-1.9, 6.71, 8.63], [1.9, 2.7, 10.53], [0.0, 4.05, 10.48], [3.8, 5.37, 12.4], [-1.9, 6.71, 12.4], [1.9, 2.69, 14.3], [-0.0, 9.4, 14.3], [0.0, 0.0, 16.2], [-1.9, 6.71, 16.2], [1.9, 2.69, 18.1], [0.0, 4.03, 18.1], [-3.8, 5.37, 19.99], [-1.9, 6.71, 19.99], [-1.9, 8.05, 21.88], [0.01, 4.03, 21.86], [-3.74, 5.31, 23.85], [-1.89, 6.69, 23.75], [-1.9, 3.07, 7.15], [-0.0, 4.12, 6.58], [0.0, 5.37, 8.52], [1.9, 6.71, 8.63], [-1.9, 2.7, 10.53], [0.0, 9.42, 10.48], [-0.0, 5.37, 12.4], [1.9, 6.71, 12.4], [1.9, 8.06, 14.3], [-0.0, 4.03, 14.3], [0.0, 5.37, 16.2], [1.9, 6.71, 16.2], [1.9, 8.06, 18.1], [0.0, 9.4, 18.1], [-0.0, 5.38, 19.98], [1.9, 6.72, 20.02], [-1.89, 2.71, 21.9], [-0.01, 9.4, 21.9], [-0.07, 5.27, 23.83], [1.89, 6.69, 23.83], [1.87, 6.71, 47.18], [-0.08, 0.19, 46.46], [0.09, 5.61, 46.45], [-1.86, 6.71, 46.93], [-0.03, 3.88, 44.94], [1.89, 7.83, 45.04], [-1.92, 7.92, 44.94], [0.01, 9.23, 44.89], [-1.92, 6.58, 43.01], [-0.01, 5.22, 42.98], [0.01, 10.58, 42.99], [1.91, 6.57, 43.0], [0.01, 9.24, 41.09], [-1.9, 7.89, 41.08], [1.9, 7.89, 41.07], [-0.02, 3.87, 41.06], [1.88, 6.55, 39.17], [-0.0, 10.57, 39.15], [-0.01, 5.21, 39.15], [-1.89, 6.56, 39.14], [0.01, 3.87, 37.25], [1.89, 7.89, 37.23], [-1.9, 7.89, 37.23], [-0.02, 9.24, 37.22], [-1.92, 6.55, 35.32], [-0.0, 5.2, 35.31], [-0.01, 10.58, 35.31], [1.91, 6.56, 35.29], [0.01, 9.24, 33.4], [-1.9, 7.89, 33.39], [1.9, 7.89, 33.38], [-0.02, 3.87, 33.37], [1.88, 6.55, 31.48], [-0.0, 10.57, 31.47], [-0.01, 5.21, 31.47], [-1.89, 6.56, 31.45], [0.01, 3.87, 29.57], [1.89, 7.89, 29.54], [-1.9, 7.89, 29.54], [-0.02, 9.25, 29.53], [-1.9, 6.55, 27.65], [-0.0, 5.18, 27.64], [0.0, 10.59, 27.63], [1.9, 6.55, 27.59], [0.01, 9.26, 25.71], [-1.94, 7.92, 25.75], [-1.82, 2.62, 25.77], [0.02, 3.93, 25.69]], "relaxed_positions_A": [[1.9, 3.07, 7.15], [-0.0, 9.49, 6.58], [0.0, 10.74, 8.52], [-1.9, 6.71, 8.63], [1.9, 2.7, 10.53], [0.0, 4.05, 10.48], [3.8, 5.37, 12.4], [-1.9, 6.71, 12.4], [1.9, 2.69, 14.3], [0.0, 9.4, 14.3], [0.0, 0.0, 16.2], [-1.9, 6.71, 16.2], [1.9, 2.69, 18.1], [0.0, 4.03, 18.1], [-3.8, 5.37, 19.99], [-1.9, 6.71, 19.99], [-1.9, 8.05, 21.88], [0.01, 4.03, 21.86], [-3.74, 5.31, 23.85], [-1.89, 6.69, 23.75], [-1.9, 3.07, 7.15], [-0.0, 4.12, 6.58], [0.0, 5.37, 8.52], [1.9, 6.71, 8.63], [-1.9, 2.7, 10.53], [0.0, 9.42, 10.48], [0.0, 5.37, 12.4], [1.9, 6.71, 12.4], [1.9, 8.06, 14.3], [0.0, 4.03, 14.3], [0.0, 5.37, 16.2], [1.9, 6.71, 16.2], [1.9, 8.06, 18.1], [0.0, 9.4, 18.1], [-0.0, 5.38, 19.98], [1.9, 6.72, 20.02], [-1.89, 2.71, 21.9], [-0.01, 9.4, 21.9], [-0.07, 5.27, 23.83], [1.89, 6.69, 23.83], [1.87, 6.71, 47.18], [-0.08, 0.19, 46.46], [0.09, 5.61, 46.45], [-1.86, 6.71, 46.93], [-0.03, 3.88, 44.94], [1.89, 7.83, 45.04], [-1.92, 7.92, 44.94], [0.01, 9.23, 44.89], [-1.92, 6.58, 43.01], [-0.01, 5.22, 42.98], [0.01, 10.58, 42.99], [1.91, 6.57, 43.0], [0.01, 9.24, 41.09], [-1.9, 7.89, 41.08], [1.9, 7.89, 41.07], [-0.02, 3.87, 41.06], [1.88, 6.55, 39.17], [-0.0, 10.57, 39.15], [-0.01, 5.21, 39.15], [-1.89, 6.56, 39.14], [0.01, 3.87, 37.25], [1.89, 7.89, 37.23], [-1.9, 7.89, 37.23], [-0.02, 9.24, 37.22], [-1.92, 6.55, 35.32], [-0.0, 5.2, 35.31], [-0.01, 10.58, 35.31], [1.91, 6.56, 35.29], [0.01, 9.24, 33.4], [-1.9, 7.89, 33.39], [1.9, 7.89, 33.38], [-0.02, 3.87, 33.37], [1.88, 6.55, 31.48], [-0.0, 10.57, 31.47], [-0.01, 5.21, 31.47], [-1.89, 6.56, 31.45], [0.01, 3.87, 29.57], [1.89, 7.89, 29.54], [-1.9, 7.89, 29.54], [-0.02, 9.25, 29.53], [-1.9, 6.55, 27.65], [-0.0, 5.18, 27.64], [0.0, 10.59, 27.63], [1.9, 6.55, 27.59], [0.01, 9.26, 25.71], [-1.94, 7.92, 25.75], [-1.82, 2.62, 25.77], [0.02, 3.93, 25.69]], "largest_force_eV_per_A": 0.078}, "run_times": ["structure search with the learned potential PET-MAD and D3 (88 atoms): 115 s on 16 vCPUs (Intel Xeon).", "r²SCAN+rVV10 potentials and edges of a bulk crystal in our DFT code, 2 runs (2 to 8 atoms): 4 to 5 s each on 16 vCPUs (AMD EPYC).", "HSE06 band edges of a bulk crystal in our DFT code, 2 runs (2 to 8 atoms): 9 to 21 s each on 16 vCPUs (AMD EPYC, Intel Xeon).", "r²SCAN+rVV10 relaxation of a slab in our DFT code, 3 runs (40 to 88 atoms): 27 to 69 s each on 16 vCPUs (AMD EPYC).", "r²SCAN+rVV10 single point of a slab in our DFT code, 3 runs (40 to 88 atoms): 19 to 87 s each on 16 vCPUs (AMD EPYC)."]}